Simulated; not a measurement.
{"subject": "a clean grain boundary", "material": "WSi2 (C11b)", "boundary": "(114)[1-10] symmetric tilt boundary", "method": "Plane-wave PAW DFT in our DFT code, at 0 K, without vibrations or spin–orbit coupling. The cell is a periodic bicrystal of 48 atoms, with two equivalent boundaries about 12 Å apart. r²SCAN relaxed its atoms (to 0.01 eV/Å, from a shaken start in place of the program's test for saddles) and its third vector, with the other two held at r²SCAN's bulk lattice. The boundary's energy is the bicrystal's excess over the perfect crystal, on the same k-points in the plane. The work of separation is the energy to part one boundary into two faces in the same repeat, so it has no plastic work and no larger reconstruction. The faces are as the cut leaves them, and may keep part of the boundary. r²SCAN relaxed the faces on a coarser mesh, and their energy is on the bicrystal's. The values in PBEsol and RPBE are single points on r²SCAN's structures, scaled evenly to each method's own bulk volume. The bicrystal's mesh has 120 k-points, a Gaussian smearing of 0.15 eV is extrapolated to none, and the smooth cutoff's middle is 450 eV in r²SCAN, 450 eV in PBEsol and 450 eV in RPBE. The search for lower electronic states was on for these energies.", "search": "Potentials only proposed the structures. 1,028 trials, many with annealing, varied the grains' slide and the boundary's number of atoms, in repeats of up to 3 coincidence cells, at the crystal's own composition. Most ran on the learned potential NEP89, and the learned potential PET-MAD ranked the best. The first two searches, which were independent, ended on the same energy. r²SCAN relaxed 6 candidates, and this is the lowest that ended soundly, or the simplest within 0.003 J/m² plus 0.7% of it. The cut is the weakest that the potential found among 35 flat and wavy ones.", "lab_check": "Our energies of conducting compounds' boundaries have no lab check, as we found no usable measurement.", "our_tests": "These are of samples from all our crystals. Of 62 boundaries searched again, about three times as long and from other seeds, 4 fell by 3 to 5% in energy and no other by over 1%. In 30, grains 1.7 times as thick changed the energy by 1.3% on average (at most 6.5%), and the excess volume by 0.03 Å (10% of its mean). Relaxing 13 again, with no symmetry and the program's own tolerances and test for saddles, left 12 within 0.5%, while one grain of the other transformed. On six, VASP's r²SCAN was within 3% of our DFT code's in the work of separation, and in the energy within 4%, or 0.003 J/m² for a twin of 0.02.", "doubts": ["Its work of separation is an upper bound, as a larger repeat or a further search may find a weaker cut."], "geometry": {"relation": "The upper grain is the lower one turned by 180° about the boundary's normal.", "disorientation_deg": 81, "lower_grain's_directions": {"x": "[1-10]", "y": "[22-1]"}, "r²SCAN_lattice_constants_A": [3.212, 3.212, 7.804], "in_series": ["symmetric tilt about [1-10], at 81° (the tilt angle, which is 0° on (001))", "twins by 180° about the boundary's normal"]}, "boundary_energy_J_m2": {"r²SCAN": 2.038, "PBEsol": 2.01, "RPBE": 1.825}, "work_of_separation_J_m2": {"r²SCAN": 3.56, "PBEsol": 3.98, "RPBE": 3.0}, "agreement": "The methods agree on the sign of the boundary's energy, and span 10% of r²SCAN's value. The methods agree on the sign of the work of separation, and span 28% of r²SCAN's value.", "r²SCAN_form": {"about": "A bond joins unlike atoms within 3.27 Å, so any between like atoms go uncounted. An atom is disturbed if its nearest shells, of twelve or more atoms, lie, as a root mean square, over a tenth of the shortest bond from their places in either grain. A hole's radius is the distance from its middle to the nearest nucleus. Counts are for one boundary.", "excess_volume_A3_per_A2": 0.17, "repeat_in_coincidence_cells": 1, "repeat's_area_A2": 27.2, "the_boundary's_plane_is": "no mirror or glide plane", "disturbed_atoms_per_nm2": 36.8, "net_bonds_missing_per_nm2": 11.0, "bonds_cut_in_separation_per_nm2": 25.7, "shortest_distances_A": {"bicrystal": {"Si–Si": 2.33, "Si–W": 2.45, "W–W": 3.04}, "bulk": {"Si–Si": 2.58, "Si–W": 2.61, "W–W": 3.21}}, "roomiest_hole's_radius_A": {"bicrystal": 2.04, "bulk": 1.74}}, "r²SCAN_sites": {"about": "The 12 most disturbed of the boundary's unlike sites, and then the bulk's.", "columns": ["element", "height_over_the_boundary_A", "in_each_repeat", "bonds", "shortest_bond_A", "mean_bond_A", "voronoi_volume_A3", "bader_charge_e"], "rows": [["Si", 0.21, 1, 4, 2.45, 2.65, 13.5, -0.09], ["W", 0.59, 1, 10, 2.53, 2.64, 14.2, 0.25], ["Si", -0.65, 1, 4, 2.49, 2.6, 13.3, -0.11], ["W", -1.06, 1, 8, 2.45, 2.55, 14.1, 0.12], ["Si", 1.09, 1, 5, 2.55, 2.61, 14.6, -0.19], ["Si", -1.59, 1, 5, 2.55, 2.61, 13.1, -0.09], ["Si", 1.71, 1, 4, 2.53, 2.6, 13.4, -0.13], ["Si", -1.88, 1, 5, 2.49, 2.63, 14.5, -0.08], ["W", 2.11, 1, 9, 2.55, 2.61, 14.2, 0.15], ["W", -2.51, 1, 10, 2.56, 2.64, 13.9, 0.2], ["Si", 2.6, 1, 5, 2.58, 2.61, 13.3, -0.06], ["Si", -3.03, 1, 5, 2.58, 2.6, 13.3, -0.01], ["W", "bulk", null, 10, 2.61, 2.61, 13.4, 0.1], ["Si", "bulk", null, 5, 2.61, 2.61, 13.4, -0.05]]}, "r²SCAN_other_forms": [{"repeat_in_coincidence_cells": 2, "boundary_energy_J_m2": 2.073, "excess_volume_A3_per_A2": 0.18}, {"repeat_in_coincidence_cells": 3, "boundary_energy_J_m2": 2.267, "excess_volume_A3_per_A2": 0.48}], "r²SCAN_structure": {"about": "The relaxed bicrystal, in Cartesian Å. One boundary lies at z = 12.00, and the other at about 0.", "cell": [[4.542, 0.0, 0.0], [-2.271, 5.988, 0.0], [0.0, 0.0, 24.01]], "atoms": ["Si 0.85 2.56 0.21", "W 0.14 4.98 0.59", "Si 2.73 1.50 1.09", "Si 2.54 4.21 1.71", "W 0.40 0.75 2.11", "Si 0.30 3.31 2.60", "Si 0.35 5.89 3.08", "W 2.60 2.47 3.57", "Si 2.62 5.05 4.10", "Si 0.34 1.62 4.55", "W 0.35 4.18 5.06", "Si 2.61 0.76 5.57", "Si 2.61 3.33 6.04", "W -1.93 5.91 6.53", "Si 0.35 2.49 7.06", "Si 0.34 5.07 7.54", "W 2.62 1.63 8.03", "Si 2.60 4.22 8.52", "Si 0.36 0.77 8.98", "W 0.31 3.35 9.50", "Si 0.37 5.87 10.12", "Si 2.60 2.53 10.41", "W -1.85 5.09 10.95", "Si 0.00 1.52 11.35", "Si 1.42 3.42 12.22", "W 2.13 1.01 12.60", "Si -0.46 4.49 13.09", "Si -0.27 1.78 13.71", "W 1.87 5.24 14.12", "Si 1.98 2.68 14.60", "Si 1.92 0.10 15.08", "W -0.33 3.52 15.57", "Si -0.35 0.94 16.11", "Si 1.93 4.37 16.55", "W 1.92 1.80 17.07", "Si -0.34 5.23 17.57", "Si -0.34 2.65 18.05", "W 4.20 0.08 18.54", "Si 1.93 3.50 19.06", "Si 1.93 0.92 19.55", "W -0.35 4.36 20.03", "Si -0.33 1.76 20.52", "Si 1.91 5.22 20.98", "W 1.96 2.64 21.50", "Si 1.90 0.11 22.13", "Si -0.33 3.46 22.42", "W 4.12 0.90 22.95", "Si 2.27 4.47 23.36"]}, "run_times": ["search for the boundary's low forms, on the learned potential NEP89 (in LAMMPS) and the learned potential PET-MAD, 2 runs: 415 to 540 s each on 16 vCPUs (AMD EPYC, Intel Xeon).", "r²SCAN relaxation of the bulk, in our DFT code (3 atoms): 136 s on 16 vCPUs (AMD EPYC).", "r²SCAN relaxation of one form of the boundary, with single points of it and of the perfect crystal, in our DFT code, 4 runs (48 to 96 atoms): 78 to 143 s each on 16 vCPUs (AMD EPYC).", "r²SCAN relaxation of one form of the boundary, with single points of it and of the perfect crystal, in our DFT code, 2 runs (138 to 156 atoms): 219 to 225 s each on 32 vCPUs (AMD EPYC).", "choice of the supercell (144 atoms): 2 s on 16 vCPUs (Intel Xeon).", "r²SCAN relaxation of the boundary's supercell, in our DFT code, 2 runs (144 atoms): 56 to 107 s each on 16 vCPUs (AMD EPYC).", "search for the weakest cut, on the learned potential PET-MAD (48 atoms): 37 s on 16 vCPUs (Intel Xeon).", "r²SCAN relaxation and single point of the cleaved cell, in our DFT code (48 atoms): 284 s on 16 vCPUs (AMD EPYC).", "r²SCAN single points of the bicrystal and the perfect crystal, in our DFT code, 2 runs (48 to 96 atoms): 163 to 244 s each on 16 vCPUs (AMD EPYC).", "PBEsol relaxation of the bulk, in our DFT code (3 atoms): 106 s on 16 vCPUs (AMD EPYC).", "PBEsol single points of the bicrystal and the perfect crystal, in our DFT code (48 atoms): 87 s on 16 vCPUs (AMD EPYC).", "PBEsol single point of the cleaved cell, in our DFT code (48 atoms): 100 s on 16 vCPUs (AMD EPYC).", "RPBE relaxation of the bulk, in our DFT code (3 atoms): 105 s on 16 vCPUs (AMD EPYC).", "RPBE single points of the bicrystal and the perfect crystal, in our DFT code (48 atoms): 90 s on 16 vCPUs (AMD EPYC).", "RPBE single point of the cleaved cell, in our DFT code (48 atoms): 111 s on 16 vCPUs (AMD EPYC).", "r²SCAN single points of the bicrystal and the perfect crystal, in our DFT code (138 atoms): 244 s on 32 vCPUs (AMD EPYC)."]}